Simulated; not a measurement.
{"formula": "K2LaNb6Cl18", "space_group": "R-3", "property": "magnetic ground state among collinear orders", "method": {"name": "r²SCAN", "program": "dft", "known_error": "On insulators without a U in our tests, it told rightly whether a magnet has a net moment or is an antiferromagnet in 124 of 135, missed measured ordered moments by 0.4 μB on average, and gave an order to 9 of 22 that really have none. Its competing phases and elements may have used any of our builds. Put on one zero, their energies agreed within 0.13 meV per atom in nine of ten, but about one magnetic run in fifty ended in another state."}, "notes": ["The moments are spins alone, and a site's is that within a sphere whose radius is about 0.4 of its atom's shortest bond."], "caution": "Some of these results are doubtful; see the notes after them.", "values": {"magnetic_order": "ferromagnetic", "kind_of_order_is_decided_in_this_method": false, "net_moment_μB_per_formula_unit": 1.0, "magnetisation_T": 0.017, "site_moments_μB": {"Nb": 0.1}, "list_of_orders": [{"order": "parallel spins", "energy_meV_per_magnetic_atom": 0}, {"order": "no moments", "energy_meV_per_magnetic_atom": 16.7}]}, "structure": {"cell": {"a": 9.442, "c": 25.891}, "sites": [["K", "6c", 0, 0, 0.2799], ["La", "3a", 0, 0, 0], ["Nb", "18f", 0.0351, 0.1956, 0.5438], ["Cl", "18f", 0.0382, 0.2621, 0.9384], ["Cl", "18f", 0.0408, 0.226, 0.3909], ["Cl", "18f", 0.0624, 0.2458, 0.1672]], "relaxed_in": "r²SCAN", "starting_structure": "a guess, made by putting other elements into another crystal's structure, and relaxing or resizing it with learned potentials"}, "ground_state": {"method": "r²SCAN", "program": "dft", "energy_above_hull_meV_per_atom": 12}, "notes_on_the_results": {"notes": ["No state with opposed spins was obtained to compare with parallel ones, so the kind of order isn't decided.", "By their coarse meshes of k-points, the list's energies can be several meV off.", "This is the lowest state found from three collinear starts. The list's distances and energies, per Nb, are from rougher runs with fewer k-points, on the structure relaxed from parallel spins. With the full k-points, and relaxed only where that promised a gain, the best other state lies 16.9 meV per Nb higher. In the list, the state at +16.7 is a metal.", "In r²SCAN, a gap as narrow as this crystal's is often half the real one, or less."]}}